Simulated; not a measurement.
{"series": "Wet etching by F⁻, with 3 further water molecules: Si–Cl, with OH or Cl on the centre", "what_changes": "the number of Cl groups on the centre", "about": "These values are gathered from the members' own records, and the series may have further members that aren't given here. A pair of members is compared in the methods that have both. The methods disagree on it if two put it in opposite orders, each by more than any stated margin, and it's otherwise too close to tell if one is within that margin. Signs are counted likewise. A percentage is null where the mean size is within the margin. Agreement between methods doesn't show that they're right.", "quantities": [{"quantity": "the free-energy barrier at 25 °C, in kJ/mol, as the largest rise from the separate reactants, their complex or an intermediate", "methods_and_checks": ["Each cluster is a free molecule, whose name gives the bond that breaks after a dash, or as atoms 1 and 2 of its SMILES, and one step's rate isn't a film's etch rate. The functionals' values are def2-TZVPD single points by PySCF 2.15.1, in SMD water unless another continuum is named, on B3LYP-D4's structures, which a learned potential proposed, and with B3LYP-D4's vibrations. Any CCSD(T) is Psi4 1.11's DLPNO, with MP2's correction to the basis limit and ωB97M-V's solvation. The separate reactants are the cluster alone, and the etchant with its waters, each at 1 mol/L but for water, which is pure. Every method's barrier is along the path whose top is the lowest found by ωB97M-V, though it may start from a minimum beside that path, and every method's highest free energy is on that same path, which needn't be the lowest by the other methods. These calculations missed their check against measurements. ωB97M-V's barriers are 13 kJ/mol (17%) off on average for molecules in water, and order 49 of 53 clearly different pairs rightly, but its differences are about as far off as the measured ones are large. Against films' etch rates it's 27 kJ/mol (30%) off for Si, Ge and their compounds, and 44 (54%) too low for metals' oxides. It orders only 24 of 35 clear pairs of films rightly, and wrongly makes nitride faster than silica in dilute HF, and Ge slower than Si in H₂O₂."], "members": [{"member": "Si(OH)₃–Cl", "note": "Associative.", "ωB97M-V": 24.1, "PBE0-D3(BJ)": 30.2, "r²SCAN-D4": 24.4, "LC-ωPBE-D3(BJ)": 34.6, "CCSD(T)": 29.4, "ωB97M-V in C-PCM": 22.3}, {"member": "SiCl(OH)₂–Cl", "note": "Associative.", "ωB97M-V": 28.3, "PBE0-D3(BJ)": 37.4, "r²SCAN-D4": 32.7, "LC-ωPBE-D3(BJ)": 38.6, "CCSD(T)": 35.3, "ωB97M-V in C-PCM": 26.8}, {"member": "SiCl₂(OH)–Cl", "note": "Associative.", "ωB97M-V": 34.2, "PBE0-D3(BJ)": 39.5, "r²SCAN-D4": 33.6, "LC-ωPBE-D3(BJ)": 42.5, "CCSD(T)": 39.8, "ωB97M-V in C-PCM": 30.6}, {"member": "SiCl₃–Cl", "note": "Associative. Its record lists a doubt.", "ωB97M-V": 39.5, "PBE0-D3(BJ)": 46.3, "r²SCAN-D4": 39.7, "LC-ωPBE-D3(BJ)": 45.2, "CCSD(T)": 44.0, "ωB97M-V in C-PCM": 42.8}], "agreement": {"margin": 4.0, "all methods": {"on_each_member's_sign": {"agree": 4, "disagree": 0}, "on_each_pair's_order": {"agree": 3, "disagree": 0, "too_close_to_tell": 3}}, "PBE0-D3(BJ) against ωB97M-V": {"on_each_member's_sign": {"agree": 4, "disagree": 0}, "on_each_pair's_order": {"agree": 5, "disagree": 0, "too_close_to_tell": 1}, "mean_difference": 6.82, "mean_absolute_difference_as_percent_of_the_mean_size": 21.6, "mean_absolute_difference_in_changes_between_members_as_percent_of_their_mean_size": 23.2}, "r²SCAN-D4 against ωB97M-V": {"on_each_member's_sign": {"agree": 4, "disagree": 0}, "on_each_pair's_order": {"agree": 5, "disagree": 0, "too_close_to_tell": 1}, "mean_difference": 1.08, "mean_absolute_difference_as_percent_of_the_mean_size": 4.4, "mean_absolute_difference_in_changes_between_members_as_percent_of_their_mean_size": 29.0}, "LC-ωPBE-D3(BJ) against ωB97M-V": {"on_each_member's_sign": {"agree": 4, "disagree": 0}, "on_each_pair's_order": {"agree": 3, "disagree": 0, "too_close_to_tell": 3}, "mean_difference": 8.7, "mean_absolute_difference_as_percent_of_the_mean_size": 27.6, "mean_absolute_difference_in_changes_between_members_as_percent_of_their_mean_size": 31.5}, "CCSD(T) against ωB97M-V": {"on_each_member's_sign": {"agree": 4, "disagree": 0}, "on_each_pair's_order": {"agree": 6, "disagree": 0}, "mean_difference": 5.6, "mean_absolute_difference_as_percent_of_the_mean_size": 17.8, "mean_absolute_difference_in_changes_between_members_as_percent_of_their_mean_size": 15.0}, "ωB97M-V in C-PCM against ωB97M-V": {"on_each_member's_sign": {"agree": 4, "disagree": 0}, "on_each_pair's_order": {"agree": 5, "disagree": 0, "too_close_to_tell": 1}, "mean_difference": -0.9, "mean_absolute_difference_as_percent_of_the_mean_size": 8.1, "mean_absolute_difference_in_changes_between_members_as_percent_of_their_mean_size": 40.3}}}, {"quantity": "the path's highest free energy above the separate reactants at 25 °C, in kJ/mol", "methods_and_checks": ["Each cluster is a free molecule, whose name gives the bond that breaks after a dash, or as atoms 1 and 2 of its SMILES, and one step's rate isn't a film's etch rate. The functionals' values are def2-TZVPD single points by PySCF 2.15.1, in SMD water unless another continuum is named, on B3LYP-D4's structures, which a learned potential proposed, and with B3LYP-D4's vibrations. Any CCSD(T) is Psi4 1.11's DLPNO, with MP2's correction to the basis limit and ωB97M-V's solvation. The separate reactants are the cluster alone, and the etchant with its waters, each at 1 mol/L but for water, which is pure. Every method's barrier is along the path whose top is the lowest found by ωB97M-V, though it may start from a minimum beside that path, and every method's highest free energy is on that same path, which needn't be the lowest by the other methods. These calculations missed their check against measurements. ωB97M-V's barriers are 13 kJ/mol (17%) off on average for molecules in water, and order 49 of 53 clearly different pairs rightly, but its differences are about as far off as the measured ones are large. Against films' etch rates it's 27 kJ/mol (30%) off for Si, Ge and their compounds, and 44 (54%) too low for metals' oxides. It orders only 24 of 35 clear pairs of films rightly, and wrongly makes nitride faster than silica in dilute HF, and Ge slower than Si in H₂O₂."], "members": [{"member": "Si(OH)₃–Cl", "ωB97M-V": 24.1, "PBE0-D3(BJ)": 30.2, "r²SCAN-D4": 20.3, "LC-ωPBE-D3(BJ)": 34.6, "CCSD(T)": 29.4, "ωB97M-V in C-PCM": 18.5}, {"member": "SiCl(OH)₂–Cl", "ωB97M-V": 28.3, "PBE0-D3(BJ)": 33.7, "r²SCAN-D4": 24.4, "LC-ωPBE-D3(BJ)": 38.6, "CCSD(T)": 35.3, "ωB97M-V in C-PCM": 19.9}, {"member": "SiCl₂(OH)–Cl", "ωB97M-V": 34.2, "PBE0-D3(BJ)": 39.5, "r²SCAN-D4": 32.8, "LC-ωPBE-D3(BJ)": 42.5, "CCSD(T)": 39.8, "ωB97M-V in C-PCM": 29.5}, {"member": "SiCl₃–Cl", "ωB97M-V": 39.5, "PBE0-D3(BJ)": 46.3, "r²SCAN-D4": 39.7, "LC-ωPBE-D3(BJ)": 45.2, "CCSD(T)": 44.0, "ωB97M-V in C-PCM": 42.8}], "agreement": {"margin": 4.0, "all methods": {"on_each_member's_sign": {"agree": 4, "disagree": 0}, "on_each_pair's_order": {"agree": 3, "disagree": 0, "too_close_to_tell": 3}}, "PBE0-D3(BJ) against ωB97M-V": {"on_each_member's_sign": {"agree": 4, "disagree": 0}, "on_each_pair's_order": {"agree": 5, "disagree": 0, "too_close_to_tell": 1}, "mean_difference": 5.9, "mean_absolute_difference_as_percent_of_the_mean_size": 18.7, "mean_absolute_difference_in_changes_between_members_as_percent_of_their_mean_size": 10.0}, "r²SCAN-D4 against ωB97M-V": {"on_each_member's_sign": {"agree": 4, "disagree": 0}, "on_each_pair's_order": {"agree": 6, "disagree": 0}, "mean_difference": -2.23, "mean_absolute_difference_as_percent_of_the_mean_size": 7.4, "mean_absolute_difference_in_changes_between_members_as_percent_of_their_mean_size": 28.2}, "LC-ωPBE-D3(BJ) against ωB97M-V": {"on_each_member's_sign": {"agree": 4, "disagree": 0}, "on_each_pair's_order": {"agree": 3, "disagree": 0, "too_close_to_tell": 3}, "mean_difference": 8.7, "mean_absolute_difference_as_percent_of_the_mean_size": 27.6, "mean_absolute_difference_in_changes_between_members_as_percent_of_their_mean_size": 31.5}, "CCSD(T) against ωB97M-V": {"on_each_member's_sign": {"agree": 4, "disagree": 0}, "on_each_pair's_order": {"agree": 6, "disagree": 0}, "mean_difference": 5.6, "mean_absolute_difference_as_percent_of_the_mean_size": 17.8, "mean_absolute_difference_in_changes_between_members_as_percent_of_their_mean_size": 15.0}, "ωB97M-V in C-PCM against ωB97M-V": {"on_each_member's_sign": {"agree": 4, "disagree": 0}, "on_each_pair's_order": {"agree": 5, "disagree": 0, "too_close_to_tell": 1}, "mean_difference": -3.85, "mean_absolute_difference_as_percent_of_the_mean_size": 17.4, "mean_absolute_difference_in_changes_between_members_as_percent_of_their_mean_size": 69.1}}}]}